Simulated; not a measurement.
{"formula": "Zr3Ti2Ir3", "space_group": "P6_3/mcm", "property": "magnetic ordering temperature, exchange couplings and magnons", "method": {"name": "r²SCAN linear response, with a classical Monte Carlo", "program": "The DFT code and UppASD 6.0.2"}, "notes": ["The spins are turned slightly, with all the electrons free to relax, and the energy is mapped on E = −Σ J e·e over pairs of unit vectors, so a positive J favours parallel spins.", "The model leaves out anisotropy, which can hold a collinear order against a small gain.", "The Curie–Weiss temperature is much rougher than an ordering temperature, and can have the wrong sign where couplings compete.", "A coupling's neighbours are the number of such pairs that an atom of its first site has, on average.", "The values leave out spin–orbit coupling."], "caution": "Some of these results are doubtful; see the notes after them.", "structure": {"cell": {"a": 7.897, "c": 5.285}, "sites": [["Zr", "6g", 0.2477, 0, 0.25], ["Ti", "4d", "1/3", "2/3", 0], ["Ir", "6g", 0.5944, 0, 0.25]], "relaxed_in": "r²SCAN", "starting_structure": "a guess, made by putting other elements into another crystal's structure, and relaxing or resizing it with learned potentials"}, "values": {"neel_temperature_K": null, "mean_field_temperature_K": null, "curie_weiss_temperature_K": 63, "model_keeps_the_order": false, "magnon_bandwidth_meV": null, "mean_spins_with_what_they_induce_μB": {"Ti": 0.33}, "chief_couplings": [{"pair": "Ti–Ti", "distance_Å": 2.64, "neighbours": 2, "spins": "parallel", "J_meV": 9.2}, {"pair": "Ti–Ti", "distance_Å": 4.56, "neighbours": 3, "spins": "opposed", "J_meV": -1.2}, {"pair": "Ti–Ti", "distance_Å": 5.27, "neighbours": 2, "spins": "parallel", "J_meV": 1.1}, {"pair": "Ti–Ti", "distance_Å": 5.27, "neighbours": 6, "spins": "opposed", "J_meV": 0.5}, {"pair": "Ti–Ti", "distance_Å": 7.93, "neighbours": 2, "spins": "parallel", "J_meV": -0.5}, {"pair": "Ti–Ti", "distance_Å": 10.57, "neighbours": 2, "spins": "parallel", "J_meV": -0.6}]}, "ground_state": {"method": "r²SCAN", "program": "dft", "energy_above_hull_meV_per_atom": 1, "magnetic_order": "antiferromagnetic", "kind_of_order_is_decided_in_this_method": false}, "notes_on_the_results": {"notes": ["No d or f shell in it has a moment of over 0.25 μB, so the model takes the atoms with the largest moments for its spins. Such moments needn't act as rigid spins, so its temperatures may be far off.", "In this calculation it is a metal.", "All of one atom's couplings add up to: Ti +19.4 meV. In such a sum each counts as positive where it favours this order. The model fades them out between 12 and 24 Å, and each sum is of the faded ones, though the chief couplings are given whole. In the model, parallel spins lie 1.5 meV per spin above this order, with the structure held.", "Cooled in UppASD, the model ends in a spiral or canted state, 0.29 meV per spin below this order. That gain is 2.9% of the cooled state's energy. In that state the Ti–Ti pairs at 2.64 Å that are parallel in this order have a mean cosine of +0.92, and the Ti–Ti pairs at 10.57 Å that are parallel in this order have a mean cosine of 0.00.", "In a classical Monte Carlo (UppASD) the cooled state orders at 18 K, against 77 K in mean field. Since that state isn't the collinear order that was calculated, neither of its temperatures is given as a value. Moments this small change their size as they turn, which the model leaves out, so the temperatures may be wrong by a factor of two or more.", "The response is on a k-mesh of 490 points, with a smearing of 0.1 eV.", "A metal's distant couplings converge slowly. In our test on 142 metals of up to 16 atoms, by the force theorem, a k-mesh 1.5 times as fine, with the couplings faded out by 36 Å, changed the mean-field temperature by a median 1%. It changed those stiffnesses and magnon speeds that we would give as values by a median 3%, and one in ten by over 14%, and it reversed the order's stability against small turns in 9 of the metals.", "The remaining notes are on the crystal's structure and ground state.", "The magnetic order is undecided, since the lowest states are too close to rank with confidence. DFT often gives a metal weak moments that the real one lacks, so this one's may not be real."]}, "run_times": {"this_property": ["r²SCAN single point (16 atoms, 80 k-points, spin-polarised, light settings): 30 s on 4 vCPUs (Intel Xeon).", "r²SCAN single point with exchange couplings (16 atoms, 490 k-points, spin-polarised): 12 min on 60 vCPUs (Intel Xeon).", "UppASD, classical Heisenberg Monte Carlo temperature scan with the model's ground state (4 spins and 1,596 couplings per cell, supercells of some thousands of spins): 8.2 min on 2 vCPUs (AMD EPYC).", "Together these used 13 vCPU-hours."]}}